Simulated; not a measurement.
{"film": "amorphous In₂O₃ (in cells of 150 atoms)", "defect": "an oxygen vacancy", "series": "Oxygen vacancies in amorphous In₂O₃ (in cells of 150 atoms), from site to site", "method": "Plane-wave PAW DFT in our DFT code, at the one k-point (¼, ¼, ¼) and at the film's own fixed lattice. r²SCAN found the structures, with the middle of a smooth cutoff at 330 eV in the searches and then at 540 eV. HSE06, DD-PBE0 and HISS are single points at those structures, at 510 eV. DD-PBE0 has 1/ε∞ = 0.238 of exact exchange, by the film's calculated ε∞, and HISS is a double range-separated hybrid. An even number of electrons was relaxed without spin, and then tested for a lower magnetic state in r²SCAN, but in the hybrids only at saddles with a narrow gap. \"HSE06, relaxed\" is no single point, but has each structure converged again in HSE06. At each charge DFT relaxed starting structures about the site, and for a full shell that stayed there a learned potential proposed more. The lowest form at the site was taken, which needn't be the lowest in the cell. Where hops were searched, it then settled, step by step, into any lower minimum that it reaches with its electrons kept, either over less than 0.2 eV or, if that minimum is no hop away, by a way no higher than its lowest hop. Values are for the settled form unless they say otherwise. A vacancy lies at that O site of the perfect film which is left over when all O are matched to those by the least movement, so it can move while trapped electrons stay on some of the same metals. An ionised one often settles at another site, and its main level then includes that move. Annealing, which wasn't done, would let an ionised one find lower sites and the glass close up further about it, and so raise its levels. Where no other start held two electrons, some moved metals or an O by 1 to 3 Å to make room for them, and how fast such a form arises is unknown. A hop moves an O or H by over 1.5 Å to another site, or changes what an H is bonded to. It keeps any trapped electrons at every minimum and saddle on its way, and in r²SCAN has a barrier back of at least 0.15 eV. Its barrier is r²SCAN's highest saddle over the start, with no zero-point energy or correction for images. Where it has several, those within 0.1 eV of that one were tested too, and some lower ones, as where its prefactor is large. Its rate adds the waiting time over any of them that lengthens the wait by a quarter or more in some method. An untested one may still be the slowest. A rate is along that one way, and counts no time in any minimum but the start. A hop's end may fall further. A single hop may be undone, so these aren't the activation energies of diffusion. Climbing-image nudged elastic bands (NEBs) ran towards the likeliest neighbouring minima. A saddle was sought at each hump, and any that converged was relaxed down both sides, until saddles, or NEBs with no hump, joined the two ends, or a few rounds had run. The lowest hops found are given, with each sort of end in turn. Rates are from harmonic transition-state theory with quantum modes and no thermal expansion, times Skodje and Truhlar's tunnelling factor for a parabolic barrier. A prefactor is one saddle's rate divided by exp(−barrier/kT), so it includes the zero-point energy, which the barrier leaves out. Every method's rate has r²SCAN's prefactor, in which any other mode within 15 cm⁻¹ of zero counts as 15. The modes are the whole cell's, at the lower cutoff. Structures and charges are r²SCAN's. A metal counts as bonded to O and to H within 2.65 and 2.45 Å for In. A bond to O is broken or made if it passes that by 0.15 Å on both sides. Coordinates are in Å from the O, the vacant site, the H or the middle of two H.", "film's_making": "The film is modelled by 6 cubic and periodic cells of 150 atoms, with no surface and no hydrogen of their own. They're fully oxidised (In at +3), so no cation dopes them, and they have no carriers. A learned potential cooled each from a melt, at 30 K/ps from 1,900 to 700 K, at no pressure. 6 more of this film's cells were dropped for beginning to crystallise. r²SCAN relaxed the cells to zero pressure, though a cube keeps a shear stress, mostly of 1 to 2 GPa, and aged them: it put a vacancy (neutral, and +2) or a proton at each O, or a hydride beside each metal atom, relaxed, undid that and relaxed again, and kept forms that were over 0.04 eV lower with no O–O or metal–metal bond. A wider search can still find lower ones. A sputtered or ALD film isn't made so, and its structure may differ.", "known_errors": "A random sample of defects was repeated, across some tens of amorphous oxides of In or Sn with various other cations. At the same structures, 55 r²SCAN barriers differed in VASP by 0.04 eV (root mean square; 5% of their mean). Against the RPA at the same structures, 227 barriers differed by 14% of their mean in r²SCAN, 8% in HSE06, 7% in DD-PBE0 and 18% in HISS (root mean squares). On average r²SCAN's were 7% lower, and HISS's 7% higher. The following tests are of the same methods in amorphous In–Ga–Zn oxides, and not in this film. At 34 sites r²SCAN's search was repeated with twice the effort and another seed. Of their 50 lowest barriers, 37 stayed within 0.05 eV. The rest moved by a median of 24%, and three several-fold, mostly as the defect began in another form. At the full cutoff and with opposite finite differences, 12 hops' r²SCAN prefactors moved by 0.08 of a decade (root mean square; 20%), but the harmonic approximation itself wasn't tested. Converged again in cells eight times as large, in r²SCAN at the lower cutoff, 61 barriers moved by 0.10 eV (root mean square; 12% of their mean), and most where the defect rearranges the film widely. Nine more had saddles whose filled level lay over r²SCAN's conduction edge or within 0.3 eV of it, and at least four of those ionised. Even with their electrons kept at the defect, the nine fell by 25% on average (17% in HSE06 at those structures), and two by over 75%. ", "lab_check": "Nothing that this method gives for defects in this film has been checked against measurements. Against six measured amorphous oxides with Sn or Mg, HSE06's gaps were on average 31% too narrow, and HISS's and DD-PBE0's 12 and 15% off (root mean squares). What follows is of the same method in oxides of In, Ga and Zn alone. We found no measured barrier or rate that is known to be this defect's, so these values are unchecked. Models of films' anneals and transistors' drift that were built on like calculations have missed their tests against measurements.", "cell": {"atoms": "In60 O90", "side_Å": 12.61, "film's_density_g/cm³": 7.01}, "site": "cell 2, site 137 (In3), an O that was chosen at random, apart from its cell's others", "charges": [{"charge": "+2", "start": {"vacant_O_site_in_the_perfect_film,_which_isn't_the_chosen_one": {"its_metals_(and_how_many_O_each_has)": "In at 2.11 Å (5 O), In at 2.11 Å (5 O), In at 2.22 Å (6 O)", "Bader_charge_e": -1.28, "electron's_potential_energy_over_the_mean_at_O_eV": 0.11}}, "search": "14 relaxations at neighbouring places, 23 NEBs and 28 saddles", "hops": [{"hop": "the vacancy moves", "saddles_on_the_way": 1, "film's_change": {"furthest_move": "O by 1.66 Å", "move_over_0.5_Å": "4 O", "bonds_broken": "2 In–O", "bonds_made": "4 In–O"}, "saddle": {"its_unstable_mode_moves_most": "O", "moving_O's_metals": "In at 2.02 Å (5 O), In at 2.09 Å (6 O), In at 2.27 Å (5 O)", "atoms_within_3.5_Å_of_the_moving_O_xyz": "O 0.00 0.00 0.00; In 0.96 0.51 -1.70; In 0.65 -1.29 1.51; In -2.09 0.86 -0.24; O -0.73 1.97 -1.63; O -2.09 0.09 1.71; In -1.11 -2.39 -1.26; O -0.97 -2.67 0.88; O -2.69 -1.15 -0.62; O 0.52 -1.47 -2.61; O 0.46 0.21 3.00; O 1.80 -2.50 -0.08; In 1.75 1.53 2.03; O 2.72 -0.40 1.65; O 3.05 0.20 -1.23", "imaginary_wavenumber_cm⁻¹": 93}, "end": {"metals_about_the_emptied_site": "In4"}, "end_over_the_start_eV": {"r²SCAN": -0.15, "HSE06": -0.22, "DD-PBE0": -0.21, "HISS": -0.33, "HSE06, relaxed": -0.25}, "barrier_eV": {"r²SCAN": 0.24, "HSE06": 0.22, "DD-PBE0": 0.22, "HISS": 0.18, "HSE06, relaxed": 0.2}, "barrier's_range_across_methods": {"eV": 0.06, "percent_of_their_mean": 27}, "repeats": [{"method": "Exact exchange with RPA correlation in our DFT code, on r²SCAN's orbitals, with a screening cutoff of 200 eV and at the same k-point and structures. The program warns of so coarse a mesh, but in one InGaZnO₄ cell a 2×2×2 one moved a level and two barriers by under 0.01 eV (about 1% of a barrier).", "barrier_eV": 0.22}], "zero-point_change_eV": 0.0, "rates": {"100 °C": {"prefactor_THz": 7.0, "log10_of_the_rate_per_second": {"r²SCAN": 9.6, "HSE06": 9.9, "DD-PBE0": 9.9, "HISS": 10.4, "HSE06, relaxed": 10.1}, "range_in_decades": 0.8}, "250 °C": {"prefactor_THz": 7.4, "log10_of_the_rate_per_second": {"r²SCAN": 10.6, "HSE06": 10.8, "DD-PBE0": 10.8, "HISS": 11.1, "HSE06, relaxed": 10.9}, "range_in_decades": 0.5}, "400 °C": {"prefactor_THz": 7.6, "log10_of_the_rate_per_second": {"r²SCAN": 11.1, "HSE06": 11.3, "DD-PBE0": 11.2, "HISS": 11.5, "HSE06, relaxed": 11.4}, "range_in_decades": 0.4}}}, {"hop": "the vacancy moves", "saddles_on_the_way": 3, "at_the_highest": "a rearrangement on the way", "film's_change": {"furthest_move": "O by 1.95 Å", "move_over_0.5_Å": "5 O and 1 In", "bonds_broken": "6 In–O", "bonds_made": "6 In–O"}, "saddle": {"its_unstable_mode_moves_most": "O", "moving_O's_metals": "In at 2.12 Å (6 O), In at 2.15 Å (6 O), In at 2.20 Å (6 O)", "atoms_within_3.5_Å_of_the_moving_O_xyz": "O 0.00 0.00 0.00; In -0.33 1.19 -1.72; In -0.17 -2.14 0.17; In 1.22 1.30 1.30; In -2.22 0.24 1.67; O 1.62 2.00 -1.07; O -0.69 1.72 2.14; O -1.23 -1.65 1.96; In 2.63 0.21 -1.30; O 1.63 -2.04 1.50; O -1.66 -0.43 -2.51; O 1.27 0.07 -2.88; O 0.92 -2.66 -1.53; O 3.16 0.45 0.70; O -1.43 2.84 -1.07", "imaginary_wavenumber_cm⁻¹": 94}, "end": {"metals_about_the_emptied_site": "In4"}, "end_over_the_start_eV": {"r²SCAN": -0.04, "HSE06": -0.22, "DD-PBE0": -0.2, "HISS": -0.41, "HSE06, relaxed": -0.23}, "barrier_eV": {"r²SCAN": 0.43, "HSE06": 0.33, "DD-PBE0": 0.34, "HISS": 0.22, "HSE06, relaxed": 0.33}, "barrier's_range_across_methods": {"eV": 0.2, "percent_of_their_mean": 62}, "zero-point_change_eV": 0.02, "other_saddles_that_slow_it": [{"over_r²SCAN's_highest_eV": {"r²SCAN": -0.03, "HSE06": 0.0, "DD-PBE0": -0.01, "HISS": 0.03}, "imaginary_wavenumber_cm⁻¹": 62, "zero-point_change_eV": 0.01, "prefactor_THz": {"100 °C": 3.6, "250 °C": 4.0, "400 °C": 4.2}}, {"over_r²SCAN's_highest_eV": {"r²SCAN": -0.07, "HSE06": -0.12, "DD-PBE0": -0.12, "HISS": -0.16}, "imaginary_wavenumber_cm⁻¹": 121, "zero-point_change_eV": 0.03, "prefactor_THz": {"100 °C": 1.9, "250 °C": 2.3, "400 °C": 2.6}}], "rates": {"100 °C": {"prefactor_THz": 2.5, "log10_of_the_rate_per_second": {"r²SCAN": 6.5, "HSE06": 7.7, "DD-PBE0": 7.5, "HISS": 9.0, "HSE06, relaxed": 7.7}, "range_in_decades": 2.5}, "250 °C": {"prefactor_THz": 2.9, "log10_of_the_rate_per_second": {"r²SCAN": 8.2, "HSE06": 9.0, "DD-PBE0": 8.9, "HISS": 9.9, "HSE06, relaxed": 9.0}, "range_in_decades": 1.8}, "400 °C": {"prefactor_THz": 3.1, "log10_of_the_rate_per_second": {"r²SCAN": 9.1, "HSE06": 9.7, "DD-PBE0": 9.7, "HISS": 10.5, "HSE06, relaxed": 9.7}, "range_in_decades": 1.4}}, "notes": ["Its rates count the other saddles given too, while the barrier and the prefactor beside them are those of r²SCAN's highest alone. A height over it is from single points at both saddles, as the search left them, with spin tested only at a narrow gap. Relaxed HSE06 takes HSE06's."]}, {"hop": "the vacancy moves", "saddles_on_the_way": 1, "film's_change": {"furthest_move": "O by 2.14 Å", "move_over_0.5_Å": "4 O and 2 In", "bonds_broken": "5 In–O", "bonds_made": "6 In–O"}, "saddle": {"its_unstable_mode_moves_most": "O", "moving_O's_metals": "In at 1.99 Å (5 O), In at 2.03 Å (5 O), In at 2.13 Å (5 O)", "atoms_within_3.5_Å_of_the_moving_O_xyz": "O 0.00 0.00 0.00; In 1.79 -0.79 0.36; In -1.34 0.70 -1.36; In -1.14 -0.28 1.78; O -2.21 1.11 0.70; O 1.11 -0.73 2.34; O 2.61 1.03 -0.55; In 1.24 2.63 -0.33; O 0.34 1.94 -2.23; O 1.26 -2.76 -0.56; O -1.85 -2.24 1.30; O -1.85 -0.89 -2.53", "imaginary_wavenumber_cm⁻¹": 112}, "end": {"metals_about_the_emptied_site": "In3"}, "end_over_the_start_eV": {"r²SCAN": -0.65, "HSE06": -0.72, "DD-PBE0": -0.71, "HISS": -0.86, "HSE06, relaxed": -0.74}, "barrier_eV": {"r²SCAN": 0.43, "HSE06": 0.38, "DD-PBE0": 0.39, "HISS": 0.28, "HSE06, relaxed": 0.38}, "barrier's_range_across_methods": {"eV": 0.15, "percent_of_their_mean": 41}, "zero-point_change_eV": 0.0, "rates": {"100 °C": {"prefactor_THz": 17.0, "log10_of_the_rate_per_second": {"r²SCAN": 7.4, "HSE06": 8.1, "DD-PBE0": 8.0, "HISS": 9.4, "HSE06, relaxed": 8.2}, "range_in_decades": 2.0}, "250 °C": {"prefactor_THz": 19.0, "log10_of_the_rate_per_second": {"r²SCAN": 9.1, "HSE06": 9.6, "DD-PBE0": 9.6, "HISS": 10.5, "HSE06, relaxed": 9.7}, "range_in_decades": 1.4}, "400 °C": {"prefactor_THz": 20.0, "log10_of_the_rate_per_second": {"r²SCAN": 10.1, "HSE06": 10.5, "DD-PBE0": 10.4, "HISS": 11.2, "HSE06, relaxed": 10.5}, "range_in_decades": 1.1}}}]}, {"charge": "0", "start": {"vacant_O_site_in_the_perfect_film": {"its_metals_(and_how_many_O_each_has)": "In at 2.10 Å (6 O), In at 2.12 Å (5 O), In at 2.18 Å (5 O)", "Bader_charge_e": -1.28, "electron's_potential_energy_over_the_mean_at_O_eV": -0.25}, "trapped_electrons": {"of_the_highest_filled_level": "In with 3 O has 19% (and gains 0.62 e), In with 5 O has 15% (and gains 0.47 e)", "closest_of_those_metals": "In–In at 2.94 Å, against 3.66 in the perfect film"}}, "search": "12 relaxations at neighbouring places, 11 NEBs and 11 saddles", "ionising": "It can give electrons to the conduction band. In r²SCAN the lowest such way found has its top 0.18 eV over the start. That is only an upper bound, and has no rate, since the band lies well over its true edge at this k-point. That way is lower than any hop that was found at this charge, so in r²SCAN it would probably ionise first.", "hops": [{"hop": "the vacancy moves", "saddles_on_the_way": 1, "film's_change": {"furthest_move": "O by 3.52 Å", "move_over_0.5_Å": "2 O and 1 In", "bonds_broken": "5 In–O", "bonds_made": "6 In–O"}, "saddle": {"its_unstable_mode_moves_most": "O", "moving_O's_metals": "In at 2.04 Å (5 O), In at 2.06 Å (5 O)", "atoms_within_3.5_Å_of_the_moving_O_xyz": "O 0.00 0.00 0.00; In 1.13 -0.50 1.62; In 0.08 -0.96 -1.82; O -1.89 0.06 -1.83; In -2.37 1.57 -0.47; In 1.33 1.98 -1.83; O 1.97 -0.07 -2.35; O 2.95 0.49 0.79; O 1.14 1.40 2.56; O -0.48 -1.30 2.81; O -2.84 -0.90 1.07; In -1.51 -2.56 1.48; In 0.26 3.02 1.41; O -1.97 2.25 1.52; O 1.00 -2.86 -1.72", "imaginary_wavenumber_cm⁻¹": 126}, "end": {"trapped_electrons": {"of_the_highest_filled_level": "In with 4 O has 21% (and gains 0.60 e), In with 4 O has 14% (and gains 0.43 e)", "closest_of_those_metals": "In–In at 3.06 Å, against 3.70 in the perfect film"}, "metals_about_the_emptied_site": "In3"}, "end_over_the_start_eV": {"r²SCAN": -0.49, "HSE06": -0.33, "DD-PBE0": -0.34, "HISS": -0.16, "HSE06, relaxed": -0.29}, "barrier_eV": {"r²SCAN": 0.81, "HSE06": 1.09, "DD-PBE0": 1.1, "HISS": 1.58, "HSE06, relaxed": 1.15}, "barrier's_range_across_methods": {"eV": 0.77, "percent_of_their_mean": 67}, "zero-point_change_eV": -0.09, "rates": {"100 °C": {"prefactor_THz": 340.0, "log10_of_the_rate_per_second": {"DD-PBE0": -0.4, "HISS": -6.8}, "range_in_decades": 6.4}, "250 °C": {"prefactor_THz": 240.0, "log10_of_the_rate_per_second": {"DD-PBE0": 3.8, "HISS": -0.8}, "range_in_decades": 4.6}, "400 °C": {"prefactor_THz": 210.0, "log10_of_the_rate_per_second": {"DD-PBE0": 6.1, "HISS": 2.5}, "range_in_decades": 3.6}}, "notes": ["At the saddle, in r²SCAN, HSE06 and relaxed HSE06, the highest filled level lies over the conduction edge or within 0.3 eV of it, so in a larger cell the band may take its electrons.", "At the end, in r²SCAN, the highest filled level lies over the conduction edge or within 0.3 eV of it, so in a larger cell the band may take its electrons."]}], "notes": ["The search went on past any minimum in which its electrons stayed on the same two metals, or in the same lone pair of a Sn, Sb or Ge, and counted that as its own site."]}], "note_on_the_runs": "A run of rough relaxations has up to four, with the time of all and the steps of the longest.", "run_times": ["rough r²SCAN relaxations of a search, in our DFT code, 7 runs (149 atoms): 361 to 2,017 s each on 4 vCPUs (AMD EPYC, Intel Xeon).", "rough r²SCAN bands, with their saddles and descents, in our DFT code, 34 runs (149 atoms): 218 to 5,418 s each on 4 vCPUs (AMD EPYC, Intel Xeon).", "r²SCAN saddle search and single point, in our DFT code, 5 runs (149 atoms): 360 to 1,011 s each on 8 vCPUs (Intel Xeon).", "single points in HSE06, DD-PBE0, HISS, with the search for lower states, in our DFT code, 7 runs (149 atoms): 561 to 996 s each on 16 vCPUs (AMD EPYC).", "HSE06 saddle search and single point, in our DFT code, 4 runs (149 atoms): 575 to 1,721 s each on 16 vCPUs (AMD EPYC, Intel Xeon).", "r²SCAN relaxation and single point, in our DFT code, 4 runs (149 atoms): 234 to 598 s each on 8 vCPUs (Intel Xeon).", "HSE06 relaxation and single point, in our DFT code, 4 runs (149 atoms): 305 to 487 s each on 16 vCPUs (AMD EPYC).", "the whole cell's rough r²SCAN force constants, by finite differences, in our DFT code, 8 runs (149 atoms): 142 to 166 s each on one H100.", "single point with r²SCAN, then the RPA, in our DFT code, 3 runs (149 atoms): 74 to 78 s each on one H100.", "single points in HSE06, DD-PBE0, HISS, with the search for lower states, in our DFT code (149 atoms): 1,922 s on 32 vCPUs (AMD EPYC).", "single points in r²SCAN, HSE06, DD-PBE0, HISS, with the search for lower states, in our DFT code, 3 runs (149 atoms): 38 to 45 s each on one H100."]}